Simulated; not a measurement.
{"series": "Reactions at a model of a geminal silanol (silica, as Si(OH)2(OSiH3)2), at its H–OSi(OH)(OSiH3)2: exchange", "what_changes": "the molecule", "about": "These values are gathered from the members' own records, and the series may have further members that aren't given here. A pair of members is compared in the methods that have both. The methods disagree on it if two put it in opposite orders, each by more than any stated margin, and it's otherwise too close to tell if one is within that margin. Signs are counted likewise. A percentage is null where the mean size is within the margin. Agreement between methods doesn't show that they're right.", "quantities": [{"quantity": "the reaction's enthalpy at 298 K, in kJ/mol", "methods_and_checks": ["Single points in def2-TZVPD in PySCF, on ωB97X-D3(BJ) structures (or in a few cases ωB97X-V's) that the learned potential OrbMol-v2 proposed, with harmonic thermal terms. Each is one reaction of free molecules in the gas, which was listed by rule, and the pair may react faster in another way. Against measurements on small molecules, ωB97M-V missed three of our five marks. Its reaction enthalpies are off by 7 kJ/mol on average (8%) in 27 cases with no transition metal, which passed, and by 20 (24%) in 14 with one, which missed. Its 16 rates of abstraction are off threefold on average, which passed. Its 12 other rates are off twentyfold, and their changes between like cases by 106%, which missed. The worst are its only two of transition metals: Ti(NMe2)4 with NH3 is ten million times too slow, for no known reason, and Fe(CO)4 with H2, which changes spin, 20,000 times too fast. Its 20 activation energies are off by 7 kJ/mol (42%), which missed. In that order CCSD(T), which lacks that Ti case, is off by 6%, 16%, elevenfold, eightfold and 21%. Four more cases have no calculated rate. Nearly all the rates are of silanes and germanes, and none is of Mo, W, Ru, Rh or Ir, nor of an exchange between centres, a silylation, an addition to an oxo or a transfer of O. The second reactant is a small molecule that stands for one site of a surface, and its other groups only cap the bonds that would go on into the solid. It's free in the gas, so it lacks the solid's stiffness, crowding and neighbouring sites, and a cap that bends round and binds can set a value or a trend. Each molecule is taken as a monomer, though some dimerise, as many of Al's do. No site's model was checked against a measurement on a surface. So a small difference between two sites may be chance."], "members": [{"member": "Al(CH3)3 + Si(OH)2(OSiH3)2 → Al(OSi(OH)(OSiH3)2)(CH3)2 + CH4", "note": "In the product the new group has bent back and binds the metal again (Al–O 2.05 Å, order 0.41), which lowers its enthalpy and entropy. A surface may not allow that, unless it's by a neighbouring group of the site itself. Its own record has other doubts.", "ωB97M-V": -185.9, "PW6B95-D3(BJ)": -193.3, "PBE0-D3(BJ)": -182.5, "r²SCAN-D4": -190.4}, {"member": "Al(CH3CH(CH3)O)(CH3)2 + Si(OH)2(OSiH3)2 → Al(OSi(OH)(OSiH3)2)(CH3)2 + CH3CH(CH3)OH", "note": "The pair has a bound form at -154 kJ/mol in ωB97M-V, far under both the free reactants and the products. Unless only a cap holds that, the molecule may stay on the site instead, or react in another way. In the product the new group has bent back and binds the metal again (Al–O 2.05 Å, order 0.41), which lowers its enthalpy and entropy. A surface may not allow that, unless it's by a neighbouring group of the site itself.", "ωB97M-V": -39.2, "PW6B95-D3(BJ)": -44.5, "PBE0-D3(BJ)": -41.5, "r²SCAN-D4": -39.7}, {"member": "Al(CH3CH(CH3)O)(CH3)2 + Si(OH)2(OSiH3)2 → Al(OSi(OH)(OSiH3)2)(CH3CH(CH3)O)(CH3) + CH4", "note": "In the product the new group has bent back and binds the metal again (Al–O 2.04 Å, order 0.43), which lowers its enthalpy and entropy. A surface may not allow that, unless it's by a neighbouring group of the site itself. Its own record has other doubts.", "ωB97M-V": -183.8, "PW6B95-D3(BJ)": -192.9, "PBE0-D3(BJ)": -180.5, "r²SCAN-D4": -188.0}, {"member": "Hf(CH3)2Cp2 + Si(OH)2(OSiH3)2 → Hf(OSi(OH)(OSiH3)2)(CH3)2Cp + CpH (Cp is cyclopentadienyl, C5H5)", "note": "Its own record has doubts.", "ωB97M-V": -13.8, "PW6B95-D3(BJ)": -8.9, "PBE0-D3(BJ)": -12.9, "r²SCAN-D4": -18.8}, {"member": "Hf(CH3)2Cp2 + Si(OH)2(OSiH3)2 → Hf(OSi(OH)(OSiH3)2)(CH3)Cp2 + CH4 (Cp is cyclopentadienyl, C5H5)", "ωB97M-V": -206.6, "PW6B95-D3(BJ)": -213.0, "PBE0-D3(BJ)": -203.3, "r²SCAN-D4": -207.6}, {"member": "Hf(CH3O)3Cp + Si(OH)2(OSiH3)2 → Hf(OSi(OH)(OSiH3)2)(CH3O)2Cp + CH3OH (Cp is cyclopentadienyl, C5H5)", "note": "Its own record has doubts.", "ωB97M-V": -38.1, "PW6B95-D3(BJ)": -42.3, "PBE0-D3(BJ)": -36.6, "r²SCAN-D4": -32.5}, {"member": "Hf(CH3O)3Cp + Si(OH)2(OSiH3)2 → Hf(OSi(OH)(OSiH3)2)(CH3O)3 + CpH (Cp is cyclopentadienyl, C5H5)", "ωB97M-V": -21.3, "PW6B95-D3(BJ)": -21.4, "PBE0-D3(BJ)": -18.5, "r²SCAN-D4": -21.0}, {"member": "Hf(MeCp)2(CH3)2 + Si(OH)2(OSiH3)2 → Hf(OSi(OH)(OSiH3)2)(MeCp)(CH3)2 + MeCpH (MeCp is methylcyclopentadienyl, C6H7)", "note": "Its own record has doubts.", "ωB97M-V": -16.3, "PW6B95-D3(BJ)": -11.2, "PBE0-D3(BJ)": -19.4, "r²SCAN-D4": -24.0}, {"member": "Hf(MeCp)2(CH3)2 + Si(OH)2(OSiH3)2 → Hf(OSi(OH)(OSiH3)2)(MeCp)2(CH3) + CH4 (MeCp is methylcyclopentadienyl, C6H7)", "note": "Its own record has doubts.", "ωB97M-V": -213.9, "PW6B95-D3(BJ)": -222.2, "PBE0-D3(BJ)": -211.9, "r²SCAN-D4": -214.4}, {"member": "HfCl4 + Si(OH)2(OSiH3)2 → Hf(OSi(OH)(OSiH3)2)Cl3 + HCl", "note": "In the product the new group has bent back and binds the metal again (Hf–O 2.39 Å, order 0.26), which lowers its enthalpy and entropy. A surface may not allow that, unless it's by a neighbouring group of the site itself. Its own record has other doubts.", "ωB97M-V": -19.6, "PW6B95-D3(BJ)": -19.2, "PBE0-D3(BJ)": -11.7, "r²SCAN-D4": -11.6}, {"member": "HfCp2Cl2 + Si(OH)2(OSiH3)2 → Hf(OSi(OH)(OSiH3)2)Cp2Cl + HCl (Cp is cyclopentadienyl, C5H5)", "note": "Its own record has doubts.", "ωB97M-V": -6.4, "PW6B95-D3(BJ)": -4.1, "PBE0-D3(BJ)": -0.9, "r²SCAN-D4": -3.5}, {"member": "HfCp2Cl2 + Si(OH)2(OSiH3)2 → Hf(OSi(OH)(OSiH3)2)CpCl2 + CpH (Cp is cyclopentadienyl, C5H5)", "ωB97M-V": -22.6, "PW6B95-D3(BJ)": -16.7, "PBE0-D3(BJ)": -20.7, "r²SCAN-D4": -29.5}, {"member": "HfCpCl3 + Si(OH)2(OSiH3)2 → Hf(OSi(OH)(OSiH3)2)Cl3 + CpH (Cp is cyclopentadienyl, C5H5)", "note": "In the product the new group has bent back and binds the metal again (Hf–O 2.39 Å, order 0.26), which lowers its enthalpy and entropy. A surface may not allow that, unless it's by a neighbouring group of the site itself. Its own record has other doubts.", "ωB97M-V": 2.9, "PW6B95-D3(BJ)": 6.0, "PBE0-D3(BJ)": 7.9, "r²SCAN-D4": -1.5}, {"member": "HfCpCl3 + Si(OH)2(OSiH3)2 → Hf(OSi(OH)(OSiH3)2)CpCl2 + HCl (Cp is cyclopentadienyl, C5H5)", "note": "Its own record has doubts.", "ωB97M-V": -11.6, "PW6B95-D3(BJ)": -12.2, "PBE0-D3(BJ)": -5.6, "r²SCAN-D4": -5.9}, {"member": "HfI4 + Si(OH)2(OSiH3)2 → Hf(OSi(OH)(OSiH3)2)I3 + HI", "note": "In the product the new group has bent back and binds the metal again (Hf–O 2.40 Å, order 0.27), which lowers its enthalpy and entropy. A surface may not allow that, unless it's by a neighbouring group of the site itself. Its own record has other doubts.", "ωB97M-V": -38.2, "PW6B95-D3(BJ)": -29.9, "PBE0-D3(BJ)": -22.8, "r²SCAN-D4": -26.9}, {"member": "MoCl5 + Si(OH)2(OSiH3)2 → Mo(OSi(OH)(OSiH3)2)Cl4 + HCl", "ωB97M-V": -55.6, "PW6B95-D3(BJ)": -48.4, "PBE0-D3(BJ)": -44.2, "r²SCAN-D4": -40.8}, {"member": "MoH2Cp2 + Si(OH)2(OSiH3)2 → MoH(OSi(OH)(OSiH3)2)Cp2 + H2 (Cp is cyclopentadienyl, C5H5)", "ωB97M-V": -13.3, "PW6B95-D3(BJ)": -20.1, "PBE0-D3(BJ)": -5.7, "r²SCAN-D4": -19.6}, {"member": "MoO2Br2 + Si(OH)2(OSiH3)2 → MoO2(OSi(OH)(OSiH3)2)Br + HBr", "ωB97M-V": -0.6, "PW6B95-D3(BJ)": -0.4, "PBE0-D3(BJ)": 4.5, "r²SCAN-D4": 3.2}, {"member": "MoOCl4 + Si(OH)2(OSiH3)2 → MoO(OSi(OH)(OSiH3)2)Cl3 + HCl", "note": "In the product the new group has bent back and binds the metal again (Mo–O 2.52 Å, order 0.15), which lowers its enthalpy and entropy. A surface may not allow that, unless it's by a neighbouring group of the site itself.", "ωB97M-V": -43.2, "PW6B95-D3(BJ)": -41.5, "PBE0-D3(BJ)": -31.6, "r²SCAN-D4": -29.8}, {"member": "MoOF4 + Si(OH)2(OSiH3)2 → MoO(OSi(OH)(OSiH3)2)F3 + HF", "note": "In the product the new group has bent back and binds the metal again (Mo–O 2.52 Å, order 0.21), which lowers its enthalpy and entropy. A surface may not allow that, unless it's by a neighbouring group of the site itself.", "ωB97M-V": -11.1, "PW6B95-D3(BJ)": -18.4, "PBE0-D3(BJ)": -11.2, "r²SCAN-D4": -5.5}, {"member": "Ru(C2H5)Cp(CO)2 + Si(OH)2(OSiH3)2 → Ru(OSi(OH)(OSiH3)2)Cp(CO)2 + C2H6 (Cp is cyclopentadienyl, C5H5)", "ωB97M-V": -31.2, "PW6B95-D3(BJ)": -30.6, "PBE0-D3(BJ)": -18.3, "r²SCAN-D4": -22.8}, {"member": "Si(CH3)2(N(CH3)2)2 + Si(OH)2(OSiH3)2 → Si(CH3)2(N(CH3)2)(OSi(OH)(OSiH3)2) + HN(CH3)2", "note": "Its own record has doubts.", "ωB97M-V": -79.9, "PW6B95-D3(BJ)": -84.1, "PBE0-D3(BJ)": -76.7, "r²SCAN-D4": -80.0}, {"member": "Si(CH3)3(N(CH3)2) + Si(OH)2(OSiH3)2 → Si(CH3)3(OSi(OH)(OSiH3)2) + HN(CH3)2", "ωB97M-V": -74.1, "PW6B95-D3(BJ)": -78.2, "PBE0-D3(BJ)": -73.6, "r²SCAN-D4": -76.4}, {"member": "Si(CH3)3(NHSi(CH3)3) + Si(OH)2(OSiH3)2 → Si(CH3)3(OSi(OH)(OSiH3)2) + Si(CH3)3(NH2)", "ωB97M-V": -59.1, "PW6B95-D3(BJ)": -60.2, "PBE0-D3(BJ)": -57.1, "r²SCAN-D4": -61.3}, {"member": "Si(CH3)3(OCH3) + Si(OH)2(OSiH3)2 → Si(CH3)3(OSi(OH)(OSiH3)2) + CH3OH", "ωB97M-V": -24.0, "PW6B95-D3(BJ)": -27.0, "PBE0-D3(BJ)": -26.4, "r²SCAN-D4": -23.5}, {"member": "Si(OCH3)3(CH2CH2CH3) + Si(OH)2(OSiH3)2 → Si(OCH3)2(CH2CH2CH3)(OSi(OH)(OSiH3)2) + CH3OH", "ωB97M-V": -36.2, "PW6B95-D3(BJ)": -41.4, "PBE0-D3(BJ)": -36.6, "r²SCAN-D4": -33.4}, {"member": "SiCl(CH3)3 + Si(OH)2(OSiH3)2 → Si(CH3)3(OSi(OH)(OSiH3)2) + HCl", "ωB97M-V": -19.0, "PW6B95-D3(BJ)": -19.2, "PBE0-D3(BJ)": -14.5, "r²SCAN-D4": -17.4}, {"member": "SiCl3(CH2CH2CH3) + Si(OH)2(OSiH3)2 → Si(OH)(OSiH3)2(OSiCl2(CH2CH2CH3)) + HCl", "note": "Its own record has doubts.", "ωB97M-V": -43.1, "PW6B95-D3(BJ)": -47.0, "PBE0-D3(BJ)": -37.7, "r²SCAN-D4": -39.2}, {"member": "WCl5 + Si(OH)2(OSiH3)2 → W(OSi(OH)(OSiH3)2)Cl4 + HCl", "note": "Its own record has doubts.", "ωB97M-V": -58.3, "PW6B95-D3(BJ)": -53.1, "PBE0-D3(BJ)": -47.8, "r²SCAN-D4": -45.9}, {"member": "WF6 + Si(OH)2(OSiH3)2 → W(OSi(OH)(OSiH3)2)F5 + HF", "ωB97M-V": -12.8, "PW6B95-D3(BJ)": -22.9, "PBE0-D3(BJ)": -16.6, "r²SCAN-D4": -6.9}], "agreement": {"margin": 4.0, "all methods": {"on_each_member's_sign": {"agree": 27, "disagree": 0, "too_close_to_tell": 3}, "on_each_pair's_order": {"agree": 348, "disagree": 21, "too_close_to_tell": 66}}, "PW6B95-D3(BJ) against ωB97M-V": {"on_each_member's_sign": {"agree": 28, "disagree": 0, "too_close_to_tell": 2}, "on_each_pair's_order": {"agree": 376, "disagree": 2, "too_close_to_tell": 57}, "mean_difference": -1.41, "mean_absolute_difference_as_percent_of_the_mean_size": 8.4, "mean_absolute_difference_in_changes_between_members_as_percent_of_their_mean_size": 10.2}, "PBE0-D3(BJ) against ωB97M-V": {"on_each_member's_sign": {"agree": 27, "disagree": 0, "too_close_to_tell": 3}, "on_each_pair's_order": {"agree": 374, "disagree": 4, "too_close_to_tell": 57}, "mean_difference": 4.05, "mean_absolute_difference_as_percent_of_the_mean_size": 9.2, "mean_absolute_difference_in_changes_between_members_as_percent_of_their_mean_size": 9.3}, "r²SCAN-D4 against ωB97M-V": {"on_each_member's_sign": {"agree": 27, "disagree": 0, "too_close_to_tell": 3}, "on_each_pair's_order": {"agree": 366, "disagree": 3, "too_close_to_tell": 66}, "mean_difference": 2.04, "mean_absolute_difference_as_percent_of_the_mean_size": 9.6, "mean_absolute_difference_in_changes_between_members_as_percent_of_their_mean_size": 12.1}}}, {"quantity": "the enthalpy of the fastest path's highest saddle over the free reactants at 298 K, in kJ/mol", "methods_and_checks": ["Single points in def2-TZVPD in PySCF, on ωB97X-D3(BJ) structures (or in a few cases ωB97X-V's) that the learned potential OrbMol-v2 proposed, with harmonic thermal terms. Each is one reaction of free molecules in the gas, which was listed by rule, and the pair may react faster in another way. Against measurements on small molecules, ωB97M-V missed three of our five marks. Its reaction enthalpies are off by 7 kJ/mol on average (8%) in 27 cases with no transition metal, which passed, and by 20 (24%) in 14 with one, which missed. Its 16 rates of abstraction are off threefold on average, which passed. Its 12 other rates are off twentyfold, and their changes between like cases by 106%, which missed. The worst are its only two of transition metals: Ti(NMe2)4 with NH3 is ten million times too slow, for no known reason, and Fe(CO)4 with H2, which changes spin, 20,000 times too fast. Its 20 activation energies are off by 7 kJ/mol (42%), which missed. In that order CCSD(T), which lacks that Ti case, is off by 6%, 16%, elevenfold, eightfold and 21%. Four more cases have no calculated rate. Nearly all the rates are of silanes and germanes, and none is of Mo, W, Ru, Rh or Ir, nor of an exchange between centres, a silylation, an addition to an oxo or a transfer of O. The second reactant is a small molecule that stands for one site of a surface, and its other groups only cap the bonds that would go on into the solid. It's free in the gas, so it lacks the solid's stiffness, crowding and neighbouring sites, and a cap that bends round and binds can set a value or a trend. Each molecule is taken as a monomer, though some dimerise, as many of Al's do. No site's model was checked against a measurement on a surface. So a small difference between two sites may be chance."], "members": [{"member": "Al(CH3)3 + Si(OH)2(OSiH3)2 → Al(OSi(OH)(OSiH3)2)(CH3)2 + CH4", "note": "Its own record has doubts.", "ωB97M-V": -28.6, "PW6B95-D3(BJ)": -32.6, "PBE0-D3(BJ)": -38.3, "r²SCAN-D4": -43.9}, {"member": "Al(CH3CH(CH3)O)(CH3)2 + Si(OH)2(OSiH3)2 → Al(OSi(OH)(OSiH3)2)(CH3)2 + CH3CH(CH3)OH", "note": "Its path has no saddle, so no barrier was found beyond the reaction's own enthalpy."}, {"member": "Al(CH3CH(CH3)O)(CH3)2 + Si(OH)2(OSiH3)2 → Al(OSi(OH)(OSiH3)2)(CH3CH(CH3)O)(CH3) + CH4", "note": "Its own record has doubts.", "ωB97M-V": -43.7, "PW6B95-D3(BJ)": -46.2, "PBE0-D3(BJ)": -52.0, "r²SCAN-D4": -60.5}, {"member": "Hf(CH3)2Cp2 + Si(OH)2(OSiH3)2 → Hf(OSi(OH)(OSiH3)2)(CH3)2Cp + CpH (Cp is cyclopentadienyl, C5H5)", "note": "Its own record has doubts.", "ωB97M-V": 54.3, "PW6B95-D3(BJ)": 58.6, "PBE0-D3(BJ)": 46.4, "r²SCAN-D4": 37.7}, {"member": "Hf(CH3)2Cp2 + Si(OH)2(OSiH3)2 → Hf(OSi(OH)(OSiH3)2)(CH3)Cp2 + CH4 (Cp is cyclopentadienyl, C5H5)", "ωB97M-V": 1.7, "PW6B95-D3(BJ)": -6.4, "PBE0-D3(BJ)": -3.5, "r²SCAN-D4": -4.9}, {"member": "Hf(CH3O)3Cp + Si(OH)2(OSiH3)2 → Hf(OSi(OH)(OSiH3)2)(CH3O)2Cp + CH3OH (Cp is cyclopentadienyl, C5H5)", "note": "Its own record has doubts.", "ωB97M-V": -55.1, "PW6B95-D3(BJ)": -52.7, "PBE0-D3(BJ)": -48.5, "r²SCAN-D4": -52.1}, {"member": "Hf(CH3O)3Cp + Si(OH)2(OSiH3)2 → Hf(OSi(OH)(OSiH3)2)(CH3O)3 + CpH (Cp is cyclopentadienyl, C5H5)", "ωB97M-V": 16.8, "PW6B95-D3(BJ)": 18.6, "PBE0-D3(BJ)": 10.8, "r²SCAN-D4": 0.5}, {"member": "Hf(MeCp)2(CH3)2 + Si(OH)2(OSiH3)2 → Hf(OSi(OH)(OSiH3)2)(MeCp)(CH3)2 + MeCpH (MeCp is methylcyclopentadienyl, C6H7)", "note": "Its own record has doubts.", "ωB97M-V": 49.0, "PW6B95-D3(BJ)": 51.9, "PBE0-D3(BJ)": 40.3, "r²SCAN-D4": 31.3}, {"member": "Hf(MeCp)2(CH3)2 + Si(OH)2(OSiH3)2 → Hf(OSi(OH)(OSiH3)2)(MeCp)2(CH3) + CH4 (MeCp is methylcyclopentadienyl, C6H7)", "note": "Its own record has doubts.", "ωB97M-V": -0.3, "PW6B95-D3(BJ)": -10.1, "PBE0-D3(BJ)": -4.7, "r²SCAN-D4": -5.1}, {"member": "HfCl4 + Si(OH)2(OSiH3)2 → Hf(OSi(OH)(OSiH3)2)Cl3 + HCl", "note": "The highest saddle is also held by another of the model's groups (Hf–O 2.32 Å, order 0.31). Unless that is a neighbouring group of the site itself, a surface may not offer it, so the saddle may lie too low. Its own record has other doubts.", "ωB97M-V": -29.2, "PW6B95-D3(BJ)": -27.8, "PBE0-D3(BJ)": -26.1, "r²SCAN-D4": -28.9}, {"member": "HfCp2Cl2 + Si(OH)2(OSiH3)2 → Hf(OSi(OH)(OSiH3)2)Cp2Cl + HCl (Cp is cyclopentadienyl, C5H5)", "note": "Its own record has doubts.", "ωB97M-V": -14.8, "PW6B95-D3(BJ)": -16.7, "PBE0-D3(BJ)": -15.8, "r²SCAN-D4": -14.8}, {"member": "HfCp2Cl2 + Si(OH)2(OSiH3)2 → Hf(OSi(OH)(OSiH3)2)CpCl2 + CpH (Cp is cyclopentadienyl, C5H5)", "ωB97M-V": 38.2, "PW6B95-D3(BJ)": 39.4, "PBE0-D3(BJ)": 30.8, "r²SCAN-D4": 21.7}, {"member": "HfCpCl3 + Si(OH)2(OSiH3)2 → Hf(OSi(OH)(OSiH3)2)Cl3 + CpH (Cp is cyclopentadienyl, C5H5)", "note": "The highest saddle is also held by another of the model's groups (Hf–O 2.37 Å, order 0.27). Unless that is a neighbouring group of the site itself, a surface may not offer it, so the saddle may lie too low. Its own record has other doubts.", "ωB97M-V": 38.7, "PW6B95-D3(BJ)": 38.8, "PBE0-D3(BJ)": 34.9, "r²SCAN-D4": 24.8}, {"member": "HfCpCl3 + Si(OH)2(OSiH3)2 → Hf(OSi(OH)(OSiH3)2)CpCl2 + HCl (Cp is cyclopentadienyl, C5H5)", "note": "Its own record has doubts.", "ωB97M-V": -9.8, "PW6B95-D3(BJ)": -11.7, "PBE0-D3(BJ)": -8.5, "r²SCAN-D4": -10.6}, {"member": "HfI4 + Si(OH)2(OSiH3)2 → Hf(OSi(OH)(OSiH3)2)I3 + HI", "note": "The highest saddle is also held by another of the model's groups (Hf–O 2.31 Å, order 0.32). Unless that is a neighbouring group of the site itself, a surface may not offer it, so the saddle may lie too low. Its own record has other doubts.", "ωB97M-V": -25.4, "PW6B95-D3(BJ)": -30.8, "PBE0-D3(BJ)": -22.3, "r²SCAN-D4": -16.3}, {"member": "MoCl5 + Si(OH)2(OSiH3)2 → Mo(OSi(OH)(OSiH3)2)Cl4 + HCl", "ωB97M-V": -6.2, "PW6B95-D3(BJ)": -7.5, "PBE0-D3(BJ)": -10.7, "r²SCAN-D4": -14.8}, {"member": "MoH2Cp2 + Si(OH)2(OSiH3)2 → MoH(OSi(OH)(OSiH3)2)Cp2 + H2 (Cp is cyclopentadienyl, C5H5)", "ωB97M-V": 148.4, "PW6B95-D3(BJ)": 141.3, "PBE0-D3(BJ)": 152.3, "r²SCAN-D4": 142.2}, {"member": "MoO2Br2 + Si(OH)2(OSiH3)2 → MoO2(OSi(OH)(OSiH3)2)Br + HBr", "note": "The highest saddle is also held by another of the model's groups (Mo–H 2.54 Å, order 0.12). Unless that is a neighbouring group of the site itself, a surface may not offer it, so the saddle may lie too low.", "ωB97M-V": 30.3, "PW6B95-D3(BJ)": 25.4, "PBE0-D3(BJ)": 25.7, "r²SCAN-D4": 23.6}, {"member": "MoOCl4 + Si(OH)2(OSiH3)2 → MoO(OSi(OH)(OSiH3)2)Cl3 + HCl", "ωB97M-V": 2.4, "PW6B95-D3(BJ)": -0.7, "PBE0-D3(BJ)": 0.3, "r²SCAN-D4": -1.6}, {"member": "MoOF4 + Si(OH)2(OSiH3)2 → MoO(OSi(OH)(OSiH3)2)F3 + HF", "ωB97M-V": 5.6, "PW6B95-D3(BJ)": 5.6, "PBE0-D3(BJ)": 3.8, "r²SCAN-D4": -1.1}, {"member": "Si(CH3)2(N(CH3)2)2 + Si(OH)2(OSiH3)2 → Si(CH3)2(N(CH3)2)(OSi(OH)(OSiH3)2) + HN(CH3)2", "note": "Its own record has doubts.", "ωB97M-V": 17.8, "PW6B95-D3(BJ)": 17.7, "PBE0-D3(BJ)": 21.8, "r²SCAN-D4": 20.4}, {"member": "Si(CH3)3(N(CH3)2) + Si(OH)2(OSiH3)2 → Si(CH3)3(OSi(OH)(OSiH3)2) + HN(CH3)2", "ωB97M-V": 18.5, "PW6B95-D3(BJ)": 19.7, "PBE0-D3(BJ)": 20.3, "r²SCAN-D4": 19.1}, {"member": "Si(CH3)3(NHSi(CH3)3) + Si(OH)2(OSiH3)2 → Si(CH3)3(OSi(OH)(OSiH3)2) + Si(CH3)3(NH2)", "ωB97M-V": 51.8, "PW6B95-D3(BJ)": 50.9, "PBE0-D3(BJ)": 49.5, "r²SCAN-D4": 51.6}, {"member": "Si(CH3)3(OCH3) + Si(OH)2(OSiH3)2 → Si(CH3)3(OSi(OH)(OSiH3)2) + CH3OH", "ωB97M-V": 88.9, "PW6B95-D3(BJ)": 88.9, "PBE0-D3(BJ)": 88.2, "r²SCAN-D4": 87.8}, {"member": "Si(OCH3)3(CH2CH2CH3) + Si(OH)2(OSiH3)2 → Si(OCH3)2(CH2CH2CH3)(OSi(OH)(OSiH3)2) + CH3OH", "ωB97M-V": 52.1, "PW6B95-D3(BJ)": 48.4, "PBE0-D3(BJ)": 52.1, "r²SCAN-D4": 48.9}, {"member": "SiCl(CH3)3 + Si(OH)2(OSiH3)2 → Si(CH3)3(OSi(OH)(OSiH3)2) + HCl", "ωB97M-V": 93.0, "PW6B95-D3(BJ)": 90.1, "PBE0-D3(BJ)": 97.1, "r²SCAN-D4": 95.7}, {"member": "SiCl3(CH2CH2CH3) + Si(OH)2(OSiH3)2 → Si(OH)(OSiH3)2(OSiCl2(CH2CH2CH3)) + HCl", "note": "Its own record has doubts.", "ωB97M-V": 47.3, "PW6B95-D3(BJ)": 42.8, "PBE0-D3(BJ)": 45.4, "r²SCAN-D4": 47.6}, {"member": "WCl5 + Si(OH)2(OSiH3)2 → W(OSi(OH)(OSiH3)2)Cl4 + HCl", "note": "Its own record has doubts.", "ωB97M-V": -20.2, "PW6B95-D3(BJ)": -19.8, "PBE0-D3(BJ)": -22.3, "r²SCAN-D4": -24.8}, {"member": "WF6 + Si(OH)2(OSiH3)2 → W(OSi(OH)(OSiH3)2)F5 + HF", "ωB97M-V": 51.8, "PW6B95-D3(BJ)": 49.5, "PBE0-D3(BJ)": 52.2, "r²SCAN-D4": 43.3}], "agreement": {"margin": 4.0, "all methods": {"on_each_member's_sign": {"agree": 23, "disagree": 0, "too_close_to_tell": 5}, "on_each_pair's_order": {"agree": 330, "disagree": 9, "too_close_to_tell": 39}}, "PW6B95-D3(BJ) against ωB97M-V": {"on_each_member's_sign": {"agree": 25, "disagree": 0, "too_close_to_tell": 3}, "on_each_pair's_order": {"agree": 348, "disagree": 0, "too_close_to_tell": 30}, "mean_difference": -1.74, "mean_absolute_difference_as_percent_of_the_mean_size": 7.7, "mean_absolute_difference_in_changes_between_members_as_percent_of_their_mean_size": 7.6}, "PBE0-D3(BJ) against ωB97M-V": {"on_each_member's_sign": {"agree": 24, "disagree": 0, "too_close_to_tell": 4}, "on_each_pair's_order": {"agree": 349, "disagree": 0, "too_close_to_tell": 29}, "mean_difference": -1.93, "mean_absolute_difference_as_percent_of_the_mean_size": 10.6, "mean_absolute_difference_in_changes_between_members_as_percent_of_their_mean_size": 10.2}, "r²SCAN-D4 against ωB97M-V": {"on_each_member's_sign": {"agree": 23, "disagree": 0, "too_close_to_tell": 5}, "on_each_pair's_order": {"agree": 338, "disagree": 4, "too_close_to_tell": 36}, "mean_difference": -5.59, "mean_absolute_difference_as_percent_of_the_mean_size": 18.6, "mean_absolute_difference_in_changes_between_members_as_percent_of_their_mean_size": 16.6}}}]}